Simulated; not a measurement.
{"formula": "Ta2SiTe4", "space_group": "P2_1/c", "property": "effective masses", "method": {"name": "r²SCAN+rVV10 without spin–orbit coupling or phonons, as the bare bands' conductivity masses, averaged over each edge's carriers at 300 K", "program": "The DFT code and BoltzTraP2 26.3.1", "known_error": "In our tests against HSE06 with spin–orbit coupling, r²SCAN's mean masses were 8% off for the electrons of 12 semiconductors and 13% off for the holes of nine, which were mostly too light."}, "notes": ["The layers lie in the ab plane.", "A carrier's mass is the harmonic mean over directions.", "The distance to the next band is the least at one k-point, among the states within 0.1 eV of the edge.", "Spin–orbit coupling on its heavy atoms can change the masses markedly.", "Coordinates of k are in the reciprocal axes of the conventional cell."], "caution": "The crystal's structure or ground state is in some doubt; see the notes after the results.", "values": {"electron_mass_mₑ": 0.42, "electron_masses_by_direction_mₑ": {"at 4° from a": 0.28, "along b": 0.32, "at 4° from the normal to the ab plane": 2.0}, "electron_mass_within_layers_mₑ": 0.3, "electron_density_of_states_mass_mₑ": 0.83, "effective_density_of_conduction_states_at_300_K_per_cm3": 1.9e+19, "conduction_bottom_at": "near k = (0, 0.25, 0)", "distance_to_the_next_conduction_band_eV": 0.02, "hole_mass_mₑ": 0.78, "hole_masses_by_direction_mₑ": {"along b": 0.45, "at 20° from c": 1.1, "at 20° from the normal to the bc plane": 1.3}, "hole_mass_within_layers_mₑ": 0.66, "hole_density_of_states_mass_mₑ": 1.3, "effective_density_of_valence_states_at_300_K_per_cm3": 3.7e+19, "valence_top_at": "Γ", "distance_to_the_next_valence_band_eV": 0.2}, "structure": {"cell": {"a": 6.342, "b": 7.87, "c": 15.09, "beta": 106.91}, "sites": [["Ta", "4e", 0.1463, 0.036, 0.2498], ["Ta", "4e", 0.3539, 0.7133, 0.2501], ["Si", "4e", 0.25, 0.1254, 0.7503], ["Te", "4e", 0.0644, 0.2364, 0.8808], ["Te", "4e", 0.116, 0.7347, 0.8806], ["Te", "4e", 0.3841, 0.5156, 0.6191], ["Te", "4e", 0.4349, 0.0152, 0.6195]], "relaxed_in": "r²SCAN+rVV10", "starting_structure": "a guess, made by putting other elements into another crystal's structure, and relaxing or resizing it with learned potentials"}, "ground_state": {"method": "r²SCAN+rVV10", "program": "dft", "energy_above_hull_meV_per_atom": 0, "magnetic_order": "none"}, "notes_on_the_results": {"notes": ["The remaining notes are on the crystal's structure and ground state.", "The ground state's band edges weren't searched for again with spin–orbit coupling, so its gap with that may be too wide.", "In r²SCAN+rVV10, a gap as narrow as this crystal's is often half the real one, or less."]}, "run_times": {"this_property": ["r²SCAN+rVV10 single point with band energies, 7 runs (28 atoms, 36 k-points): from 15 s (bands at 1 k-point) to 2.2 min (bands at 320 k-points) on 16 vCPUs (AMD EPYC), summing to 9.9 min.", "BoltzTraP2, band interpolation and Boltzmann transport (28 atoms, 6 bands, 675 irreducible k-points): 11 s on 4 vCPUs (AMD EPYC).", "Together these used 2.7 vCPU-hours."]}}